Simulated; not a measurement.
{"property": "wetting of a surface by a metal: the energies of its first pseudomorphic layers", "metal": "Pd", "substrate": "monolayer WSe₂", "series": ["Whole layers on monolayer WSe₂, by the metal", "Whole layers of Pd, by the substrate"], "slab": "It's one free-standing layer. Its cell has 3 atoms.", "method": "Plane-wave PAW DFT, with a dipole correction, a 15×15 k-mesh and 0.15 eV of Gaussian smearing, from which the energies are extrapolated to none. r²SCAN+rVV10 (cutoff 450 eV) chose the structures. PBEsol (420 eV) and rev-vdW-DF2 (420 eV) relaxed those again wherever they give a value, with no wider search. Each of these has its own lattice constant. In the DFT code each final energy had a search for lower electronic states with collinear spins, which doesn't try every magnetic order. There is no spin–orbit, zero-point or thermal term, and no vibrations were calculated. The free atom is in each method's lowest state, which needn't be the real atom's.", "search": "Each layer has one atom in the face's smallest cell. It was relaxed from several symmetric places on each of the lowest stacks so far. Each method then relaxed the best again from a shifted start with no symmetry, while the other places may be saddles. Structures in which the metal tears the sheet weren't searched for, and can lie lower. The face's smallest cell allows nothing with a longer period, such as a slightly denser or looser layer, a dislocation, a ripple, or an alloy or antiferromagnetic order within a layer, any of which could lie lower. The clean face is unreconstructed too, which favours wetting where the real one reconstructs.", "definitions": "A layer's energy is the best stack's with it less the best without it, for each atom, over the unstrained bulk metal. If the first is negative, a whole layer is lower than large islands on this bare surface, so the metal wets it in equilibrium. If it's positive, this pseudomorphic layer alone doesn't wet.", "known_errors": "This method missed our own mark against measurements. In r²SCAN+rVV10 the first layer's sign gave the observed growth in 29 of 35 pairs, and wrongly said 'wets' in 1 and 'does not wet' in 5, while guessing that metals alone are wetted gets 29. Most of the latter misses are cobalt's. Real growth needn't be in equilibrium, and no nitride or carbide was among those pairs. On twelve of their own faces, metals' layers, which should be zero, were within 0.04 eV of it (about 1% of their cohesive energies). The smallest cell can hold a layer that isn't stable. ", "doubts": ["Bulk Pd is magnetic in r²SCAN+rVV10, which the real metal isn't."], "layers'_energies_over_the_bulk_metal_eV": {"layer 1": {"r²SCAN+rVV10": 1.65, "PBEsol": 1.58, "rev-vdW-DF2": 1.55}, "layer 2": {"r²SCAN+rVV10": 0.53, "PBEsol": 0.64, "rev-vdW-DF2": 0.49}, "layer 3": {"r²SCAN+rVV10": 0.33, "PBEsol": 0.29, "rev-vdW-DF2": 0.26}}, "agreement_on_the_sign": {"layer 1": "all 3 methods agree", "layer 2": "all 3 methods agree", "layer 3": "all 3 methods agree"}, "first_layer's_change_of_the_surface_energy_J_per_m2": {"r²SCAN+rVV10": 2.81, "PBEsol": 2.72, "rev-vdW-DF2": 2.63}, "first_layer's_binding_against_free_atoms_eV": {"r²SCAN+rVV10": 2.79, "PBEsol": 2.87, "rev-vdW-DF2": 2.47}, "free_atom's_unpaired_electrons": {"r²SCAN+rVV10": 0.0, "PBEsol": 0.0, "rev-vdW-DF2": 0.0}, "bulk_metal_cohesive_energy_eV": {"r²SCAN+rVV10": 4.44, "PBEsol": 4.44, "rev-vdW-DF2": 4.02}, "in_r²SCAN+rVV10": {"surface_cell_ang": [[3.299, 0.0], [1.65, 2.857]], "bulk_metal": "fcc, with a = 3.890 Å", "principal_strains_of_the_layers_percent": {"against its own fcc (111)": [19.9, 19.9]}, "clean_slab": {"highest_filled_and_lowest_empty_level_on_the_mesh_from_the_vacuum_eV": [-5.35, -3.64]}, "with 1 layer": {"neighbours_beneath_from_the_first_layer_up": ["3 Se at 2.56 Å, and straight above W at a depth of 3.41 Å"], "top_layer's_other_places_over_this_one_eV": {"3 Se at 2.65 Å": 0.07, "1 Se at 2.37 Å, and straight above Se at a depth of 2.36 Å": 0.12}, "bader_charges_from_the_first_layer_up_e": [0.01], "Hirshfeld_moments_from_the_first_layer_up_muB": [0.0], "top_layer's_d_band_centre_within_-10_to_8_eV_of_the_Fermi_level_eV": -1.81, "work_function_eV": 4.75, "atoms_ang": ["Se 1.650 0.952 1.972", "W 0.000 0.000 3.629", "Se 1.650 0.952 5.324", "Pd 4.949 2.857 7.039"]}, "with 2 layers": {"neighbours_beneath_from_the_first_layer_up": ["1 Se at 2.53 Å, and straight above Se at a depth of 2.53 Å", "3 Pd at 2.60 Å"], "bader_charges_from_the_first_layer_up_e": [0.03, -0.02], "Hirshfeld_moments_from_the_first_layer_up_muB": [0.41, 0.54], "top_layer's_d_band_centre_within_-10_to_8_eV_of_the_Fermi_level_eV": -1.59, "work_function_eV": 4.94, "atoms_ang": ["Se 1.650 1.717 1.677", "W 0.000 0.764 3.342", "Se 1.650 1.717 5.014", "Pd 4.949 1.711 7.539", "Pd 6.599 2.663 9.311"]}, "with 3 layers": {"neighbours_beneath_from_the_first_layer_up": ["1 Se at 2.50 Å, and straight above Se at a depth of 2.50 Å", "3 Pd at 2.62 Å", "3 Pd at 2.59 Å, and straight above W at a depth of 7.72 Å"], "bader_charges_from_the_first_layer_up_e": [-0.02, 0.05, -0.04], "Hirshfeld_moments_from_the_first_layer_up_muB": [0.04, 0.09, 0.08], "top_layer's_d_band_centre_within_-10_to_8_eV_of_the_Fermi_level_eV": -1.67, "work_function_eV": 4.53, "atoms_ang": ["Se 1.650 1.702 1.706", "W 0.000 0.750 3.370", "Se 1.650 1.702 5.041", "Pd 4.949 1.726 7.536", "Pd 6.599 2.677 9.335", "Pd 8.248 3.631 11.086"]}}, "run_times": ["r²SCAN+rVV10 scan of a sheet's lattice constant in the DFT code (3 atoms): 15 s on 8 vCPUs (AMD EPYC).", "r²SCAN+rVV10 relaxation of a clean slab (3 atoms): 20 s on 16 vCPUs (AMD EPYC).", "r²SCAN+rVV10 relaxation of whole layers, with the search for lower states, in the DFT code, 23 runs (4 to 6 atoms): 42 to 350 s each on 8 vCPUs (AMD EPYC, Intel Xeon).", "r²SCAN+rVV10 relaxation of whole layers from a shifted start, with no symmetry, in the DFT code, 3 runs (4 to 6 atoms): 21 to 65 s each on 8 vCPUs (AMD EPYC).", "PBEsol scan of a sheet's lattice constant in the DFT code (3 atoms): 18 s on 8 vCPUs (AMD EPYC).", "PBEsol relaxation of a clean slab (3 atoms): 4 s on 16 vCPUs (AMD EPYC).", "PBEsol relaxation of whole layers, with the search for lower states, in the DFT code, 3 runs (4 to 6 atoms): 29 to 46 s each on 8 vCPUs (AMD EPYC).", "PBEsol relaxation of whole layers from a shifted start, with no symmetry, in the DFT code, 3 runs (4 to 6 atoms): 13 to 39 s each on 8 vCPUs (AMD EPYC).", "rev-vdW-DF2 scan of a sheet's lattice constant in the DFT code (3 atoms): 22 s on 8 vCPUs (AMD EPYC).", "rev-vdW-DF2 relaxation of a clean slab (3 atoms): 6 s on 16 vCPUs (AMD EPYC).", "rev-vdW-DF2 relaxation of whole layers, with the search for lower states, in the DFT code, 3 runs (4 to 6 atoms): 27 to 59 s each on 8 vCPUs (AMD EPYC).", "rev-vdW-DF2 relaxation of whole layers from a shifted start, with no symmetry, in the DFT code, 3 runs (4 to 6 atoms): 17 to 32 s each on 8 vCPUs (AMD EPYC).", "r²SCAN+rVV10 single point of a clean slab, with the search for lower states, in the DFT code (3 atoms): 19 s on 16 vCPUs (AMD EPYC).", "r²SCAN+rVV10 states of a free atom in the DFT code (1 atoms): 108 s on 8 vCPUs (AMD EPYC).", "r²SCAN+rVV10 relaxation of a bulk metal in the DFT code (1 atoms): 9 s on 8 vCPUs (AMD EPYC).", "PBEsol single point of a clean slab, with the search for lower states, in the DFT code (3 atoms): 12 s on 16 vCPUs (AMD EPYC).", "PBEsol states of a free atom in the DFT code (1 atoms): 14 s on 8 vCPUs (AMD EPYC).", "PBEsol relaxation of a bulk metal in the DFT code (1 atoms): 7 s on 8 vCPUs (AMD EPYC).", "rev-vdW-DF2 single point of a clean slab, with the search for lower states, in the DFT code (3 atoms): 13 s on 16 vCPUs (AMD EPYC).", "rev-vdW-DF2 states of a free atom in the DFT code (1 atoms): 28 s on 8 vCPUs (AMD EPYC).", "rev-vdW-DF2 relaxation of a bulk metal in the DFT code (1 atoms): 9 s on 8 vCPUs (AMD EPYC)."]}